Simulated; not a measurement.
{"series": "Pairs of N on a site of O with a defect on a site of Zn in wurtzite ZnO, at the charge +1", "what_changes": "the partner", "about": "These values are gathered from the members' own records, and the series may have further members that aren't given here. A pair of members is compared in the methods that have both. The methods disagree on it if two put it in opposite orders, each by more than any stated margin, and it's otherwise too close to tell if one is within that margin. Signs are counted likewise. A percentage is null where the mean size is within the margin. Agreement between methods doesn't show that they're right.", "quantities": [{"quantity": "the relaxation volume with the Fermi level tied to the conduction band's edge, in Å³", "methods_and_checks": ["Plane-wave PAW DFT, from supercells' stresses, with each method on its own lattice. Against measurements, and as a share of their mean size, HSE06 missed the volumes of 12 dopants in Si, Ge, GaAs and diamond by 20% on average, the pressure shifts of 16 levels in Si, Ge, GaAs and InP by 19%, and the traceless dipoles of 6 defects in Si and diamond by 26%, with every clear sign right. Most of those levels' shifts are largely the band's own. No other host was checked, and so no oxide or nitride."], "members": [{"member": "Al on a site of Zn", "note": "In the search this pair lay above its separated parts at every Fermi level, so it isn't bound, and would last only while they can't move.", "HSE06": 1.9, "DD-r²SCAN": 2.2, "HSEsol": 1.7}, {"member": "Ga on a site of Zn", "HSE06": 4.8, "DD-r²SCAN": 4.9, "HSEsol": 4.3}, {"member": "In on a site of Zn", "HSE06": 12.4, "DD-r²SCAN": 12.3, "HSEsol": 11.6}, {"member": "Si on a site of Zn", "HSE06": -0.8, "DD-r²SCAN": -0.8, "r²SCAN": -1.2}, {"member": "Sn on a site of Zn", "HSE06": 11.8, "DD-r²SCAN": 11.6, "r²SCAN": 11.5}, {"member": "a vacancy of Zn", "HSE06": 16.9, "DD-r²SCAN": 15.4, "r²SCAN": 14.2}], "agreement": {"margin": 0.7, "all methods": {"on_each_member's_sign": {"agree": 6, "disagree": 0}, "on_each_pair's_order": {"agree": 14, "disagree": 0, "too_close_to_tell": 1}}, "DD-r²SCAN against HSE06": {"on_each_member's_sign": {"agree": 6, "disagree": 0}, "on_each_pair's_order": {"agree": 14, "disagree": 0, "too_close_to_tell": 1}, "mean_difference": -0.233, "mean_absolute_difference_as_percent_of_the_mean_size": 4.5, "mean_absolute_difference_in_changes_between_members_as_percent_of_their_mean_size": 7.9}, "HSEsol against HSE06": {"on_each_member's_sign": {"agree": 3, "disagree": 0}, "on_each_pair's_order": {"agree": 3, "disagree": 0}, "mean_difference": -0.5, "mean_absolute_difference_as_percent_of_the_mean_size": 7.9, "mean_absolute_difference_in_changes_between_members_as_percent_of_their_mean_size": 5.7}, "r²SCAN against HSE06": {"on_each_member's_sign": {"agree": 3, "disagree": 0}, "on_each_pair's_order": {"agree": 3, "disagree": 0}, "mean_difference": -1.13, "mean_absolute_difference_as_percent_of_the_mean_size": 11.5, "mean_absolute_difference_in_changes_between_members_as_percent_of_their_mean_size": 13.6}}}]}